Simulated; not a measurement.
{"series": "The midpoint of the slip by 1/6[1 1 -2] on (1 1 1) in fcc Cu(1−x)Au(x)", "what_changes": "the composition", "about": "These values are gathered from the members' own records, and the series may have further members that aren't given here. A pair of members is compared in the methods that have both. The methods disagree on it if two put it in opposite orders, each by more than any stated margin, and it's otherwise too close to tell if one is within that margin. Signs are counted likewise. A percentage is null where the mean size is within the margin. Agreement between methods doesn't show that they're right.", "quantities": [{"quantity": "the fault's energy, in mJ/m²", "methods_and_checks": ["r²SCAN relaxed a member in the DFT code, with plane waves and PAW, and any other functional is a single point on that structure, scaled to its own volume but for HSE06 and TASK. The energy of slip hasn't been checked against measurements."], "members": [{"member": "x = 0", "r2SCAN": 185.0, "PBEsol": 190.0, "RPBE": 151.0}, {"member": "x = 0.083", "note": "Its 3 quasirandom cells span 1.5 mJ/m².", "r2SCAN": 163.0, "PBEsol": 170.0, "RPBE": 136.0}, {"member": "x = 0.25", "note": "Its 3 quasirandom cells span 0.9 mJ/m².", "r2SCAN": 135.0, "PBEsol": 146.0, "RPBE": 117.0}, {"member": "x = 0.5", "note": "Its 3 quasirandom cells span 6.4 mJ/m².", "r2SCAN": 107.0, "PBEsol": 125.0, "RPBE": 97.7}, {"member": "x = 0.75", "note": "Its 3 quasirandom cells span 8.1 mJ/m².", "r2SCAN": 86.8, "PBEsol": 113.0, "RPBE": 85.4}], "agreement": {"margin": 3.0, "all methods": {"on_each_member's_sign": {"agree": 5, "disagree": 0}, "on_each_pair's_order": {"agree": 10, "disagree": 0}}, "PBEsol against r2SCAN": {"on_each_member's_sign": {"agree": 5, "disagree": 0}, "on_each_pair's_order": {"agree": 10, "disagree": 0}, "mean_difference": 13.4, "mean_absolute_difference_as_percent_of_the_mean_size": 9.9, "mean_absolute_difference_in_changes_between_members_as_percent_of_their_mean_size": 21.2}, "RPBE against r2SCAN": {"on_each_member's_sign": {"agree": 5, "disagree": 0}, "on_each_pair's_order": {"agree": 10, "disagree": 0}, "mean_difference": -17.9, "mean_absolute_difference_as_percent_of_the_mean_size": 13.3, "mean_absolute_difference_in_changes_between_members_as_percent_of_their_mean_size": 32.8}}}]}